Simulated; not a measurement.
{"formula": "SrCaBiCmO6", "space_group": "P-1", "property": "orbital make-up of the electronic states", "method": {"name": "r²SCAN, with Löwdin's projections of the states", "program": "our DFT code", "known_error": "In our tests on 61 crystals, our DFT code and VASP agreed within 0.05 eV on a centre and 1 point on a share nine times in ten, but another choice of orbitals often changes a share by 10 to 60% of itself, and typically moves a centre by 0.1 eV, or by 0.3 for an early metal's d and 0.7 for a metal's p."}, "notes": ["Our DFT code projects the states on free atoms' orbitals, made orthogonal by Löwdin's method, and our own script averages over energy, so counts and shares are approximate.", "A shell's centre is the mean energy of the middle 80% of its filled states, over all its element's atoms, and its marks are the means around their 10% and 90% points. Its count includes its share of the bonds, so a formally empty shell has one too.", "What a shell has below the lowest energy that is counted, as in the 2s bands of N, O and F, is left out, so its count can be short.", "Energies are from the valence-band top, and states are counted down to −12 eV, or −17 for Bi 6s. A shell may have gaps between its marks, so its centre is a mean and needn't be a level. Weight in a distant band can pull a mark far out, and the centre too.", "In reality the 5f states of Cm are much changed by spin–orbit coupling and by correlation, which are left out, so their figures are only a rough guide.", "The shares of the highest filled and the lowest empty state are means over any states that are degenerate with them. Those within 0.3 eV can differ, since a flatter band nearby can outweigh that state.", "The rest of the states lies in shells that aren't named, such as most elements' outer s, or in no orbital, as between the atoms. Most metals' empty p shells aren't projected on, so their neighbours' counts and shares take in part of that weight.", "The empty d shells of Sr and Ca are projected on for the shares, and not for the counts.", "The d shells of Sr, Ca and Cm are wide enough to take in part of the neighbours' states, so their weight in the filled states can be too high.", "These states are calculated without spin–orbit coupling, which would split Bi 6p.", "The remaining notes are on the crystal's structure and ground state.", "Nearly all the compounds of Cm from which the hull is built are copies of like elements' compounds, so a missing competing phase is likelier than usual.", "The ground state's band edges weren't searched for again with spin–orbit coupling, so its gap with that may be too wide. The ground state's two gaps alone don't show whether spin–orbit coupling has inverted the bands.", "The gap in r²SCAN is typically 20 to 30% too narrow, by our tests.", "With spin–orbit coupling a gap in r²SCAN is usually too narrow, unless the bands are inverted, so it needn't be nearer the real one than the gap without.", "r²SCAN can choose the wrong magnetic order, or give one to a crystal that really has none."], "values": {"filled_shells": {"Bi 6s": {"electrons_per_atom": 1.0, "centre_eV": -9.22, "lower_mark_eV": -9.7, "upper_mark_eV": -8.3}, "Bi 6p": {"electrons_per_atom": 1.1, "centre_eV": -4.63, "lower_mark_eV": -5.0, "upper_mark_eV": -3.7}, "Cm 6d": {"electrons_per_atom": 1.3, "centre_eV": -3.18, "lower_mark_eV": -4.8, "upper_mark_eV": -2.0}, "Cm 5f": {"electrons_per_atom": 7.1, "centre_eV": -0.92, "lower_mark_eV": -2.4, "upper_mark_eV": -0.2}, "O 2p": {"electrons_per_atom": 5.0, "centre_eV": -2.56, "lower_mark_eV": -4.6, "upper_mark_eV": -1.4}}, "shares_within_0.3_eV_of_the_valence_band_top_percent": {"Cm 5f": 64, "O 2p": 31, "Bi 6s": 1, "Sr 4d": 1, "Ca 3d": 1, "the rest": 2}, "shares_within_0.3_eV_of_the_conduction_band_bottom_percent": {"O 2p": 44, "Bi 6s": 29, "Cm 6d": 10, "Cm 5f": 2, "Ca 3d": 1, "Sr 4d": 1, "the rest": 12}, "shares_of_the_highest_filled_state_percent": {"Cm 5f": 60, "O 2p": 37, "Sr 4d": 1, "the rest": 2}, "shares_of_the_lowest_empty_state_percent": {"O 2p": 41, "Bi 6s": 30, "Cm 6d": 13, "Ca 3d": 2, "Sr 4d": 1, "the rest": 13}}, "structure": {"cell": {"a": 5.844, "b": 6.054, "c": 8.418, "alpha": 90.05, "beta": 89.82, "gamma": 89.89}, "sites": [["Sr", "2i", 0.0112, 0.5529, 0.7482], ["Ca", "2i", 0.4855, 0.0489, 0.7512], ["Bi", "1a", 0, 0, 0], ["Bi", "1h", 0.5, 0.5, 0.5], ["Cm", "1b", 0, 0, 0.5], ["Cm", "1e", 0.5, 0.5, 0], ["O", "2i", 0.125, 0.0382, 0.2365], ["O", "2i", 0.1839, 0.2878, 0.9406], ["O", "2i", 0.2038, 0.3143, 0.5464], ["O", "2i", 0.2927, 0.814, 0.9354], ["O", "2i", 0.3224, 0.7942, 0.5684], ["O", "2i", 0.3992, 0.566, 0.2627]], "relaxed_in": "r²SCAN", "starting_structure": "a guess, made by putting other elements into another crystal's structure, with its cell estimated from like compounds, by learned potentials and a fit to DFT's volumes"}, "ground_state": {"method": "r²SCAN", "program": "our DFT code", "energy_above_hull_meV_per_atom": 17, "magnetic_order": "antiferromagnetic"}, "run_times": {"this_property": ["Our DFT code, r²SCAN single point with density of states, 2 runs (40 atoms, 48 k-points, 448-point k-mesh for the density of states, spin-polarised): 15 to 18 min each on 16 vCPUs (Intel Xeon).", "Of these, the runs added for the analysis of the shells (methods run: r²SCAN) used 4.7 vCPU-hours.", "Of these, the runs added for the analysis of the band edges (methods run: r²SCAN) used 4.1 vCPU-hours.", "A calculation may also rest on runs that weren't added for it."]}}